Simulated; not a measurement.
{"property": "how strain changes a point defect's energies", "host": "monoclinic ZrO2", "formula": "ZrO2", "defect": "Si on a site of Zr", "symbol": "Si_Zr", "method": "Plane-wave PAW DFT, in a supercell of 144 sites with one k-point away from Γ, Gaussian smearing of 0.01 eV and no symmetry, at 0 K and without vibrations, dispersion or spin–orbit coupling. Each charge starts from its own lowest site, structure and spin, which a search of many sites, rebonded shapes and random moves had found in r²SCAN and HSE06, without strain and with an older build. HSE06 relaxed the atoms to 0.005 eV/Å without strain, and to 0.01 at each strain of the series. DD-r²SCAN and r²SCAN each moved the atoms again, without strain. Each method has its own lattice and elastic constants, and its cutoff's middle is 510 eV in HSE06, 570 eV in DD-r²SCAN and 570 eV in r²SCAN. DD-r²SCAN is a dielectric-dependent global hybrid on r²SCAN, whose 20.6% of exact exchange is the inverse of r²SCAN's optical permittivity. Each relaxed cell was searched for lower electronic states, with an open shell's net spin held. A strained one starts from the unstrained structure and magnetic order, so another form may come lower under strain. Dipoles come from the stress less the perfect supercell's, averaged over the defect's own symmetry. Charged formation energies have Kumagai and Oba's correction, with r²SCAN's static permittivity and its slope in the strain. Their dipoles take the band edge's own slope, in place of the program's estimated offset.", "known_error": "Against measurements, and as a share of their mean size, HSE06 missed the volumes of 12 dopants in Si, Ge, GaAs and diamond by 20% on average, the pressure shifts of 16 levels in Si, Ge, GaAs and InP by 19%, and the traceless dipoles of 6 defects in Si and diamond by 26%, with every clear sign right. Most of those levels' shifts are largely the band's own. No other host was checked, and so no oxide or nitride.", "definitions": "Strain and stress are positive in tension. The conventional cell's a lies along x and its b in the plane of x and y, and tensors are listed as xx, yy, zz, yz, xz and xy. The elastic dipole is minus the formation energy's slope in the strain, with the atoms' chemical potentials fixed. The relaxation volume is that energy's slope in the pressure, where 1 Å³ is 6.24 meV/GPa. It's the crystal's change of volume at a fixed number of sites. An atom's listed neighbours are only its nearest, and may leave out bonds that are over about a tenth longer. A charged defect's values depend on where its electrons go, and have the Fermi level tied to the valence band's top unless they name the conduction band. Where a strain splits either edge, dipoles and slopes take its mean, while the series takes the highest valence state and the lowest conduction one. Under biaxial strain the crystal is a film on the named plane with a free face, and under uniaxial stress a bar along the named direction with free sides, both by linear elasticity. The values hold only for the printed form and its copies under the host's symmetry. Any form on an unlike site or along an unlike bond wasn't strained, though it can lie close in energy and have slopes of the other sign.", "notes": ["By the search it can also take the charge -2, at which it wasn't strained.", "All the methods share a supercell and k-point that needn't have the host's symmetry. Where an unpaired electron has nearly equal orbitals to choose from, that can pick one or turn the dipole.", "At a biaxial strain of -2% in HSE06, the charge +1 may have changed its form, as an atom moved 0.50 Å.", "At a biaxial strain of -1% in HSE06, the charge +1 may have changed its form, as an atom moved 0.50 Å and its energy is 23 meV lower than the stresses account for."], "host_crystal": {"space_group": "P2_1/c", "a_b_c_Å": {"HSE06": [5.15, 5.197, 5.323], "DD-r²SCAN": [5.135, 5.199, 5.305], "r²SCAN": [5.153, 5.225, 5.33]}, "β_in_HSE06_degrees": 99.6, "volume_per_atom_Å3": {"HSE06": 11.71, "DD-r²SCAN": 11.65, "r²SCAN": 11.8}, "bulk_modulus_GPa": {"HSE06": 203, "DD-r²SCAN": 185, "r²SCAN": 176}, "elastic_constants_in_HSE06_GPa": {"C11": 344, "C12": 177, "C13": 107, "C15": 45, "C22": 393, "C23": 170, "C25": -6, "C33": 293, "C35": 1, "C44": 87, "C46": -10, "C55": 92, "C66": 130}, "band_gap_eV": {"HSE06": 5.3, "DD-r²SCAN": 6.02, "r²SCAN": 4.15}, "gap_under_pressure_meV_per_GPa": {"HSE06": -3.6, "DD-r²SCAN": 1.9, "r²SCAN": 0.8}, "dipole_to_add_per_unit_charge_for_the_conduction_band_in_HSE06_eV": [0.1, 3.7, -3.5, 0.0, -2.1, 0.0]}, "states": [{"charge": 1, "net_spin_μB": 1, "structure_in_HSE06": {"point_group_within_0.04_Å": "1", "in_words": "One Si lies between the sites, with 4 O at 1.62 to 1.70 Å. A site of Zr, which in the perfect crystal has 7 neighbours at a mean 2.15 Å, is empty, with 2 O at 1.81 to 1.91 Å, 1 O at 2.07 Å and 4 O at 2.37 to 2.55 Å from its middle. The host's other largest moves are O by 0.63 Å, O by 0.49 Å and O by 0.30 Å. The largest moments, in μB, are 0.77 on O.", "nearest_atoms_Å": ["Si -0.47 0.29 0.45", "O -1.17 0.91 -0.88", "O 0.97 1.00 0.87", "O -0.73 -1.31 0.45", "O -1.41 1.16 1.56", "O 2.15 -1.52 -1.58", "O -0.29 -0.98 -2.61", "O 1.71 1.38 -1.76", "O 1.74 -1.51 1.40"]}, "Bader_charges_and_volumes_in_HSE06": "Si +3.29 e and 3.0 Å³; the perfect host's O -1.36 e and 12.7 Å³; the perfect host's Zr +2.73 e and 9.8 Å³", "elastic_dipole_eV": {"HSE06": [2.7, -6.9, 15.1, -2.9, 0.1, -8.5], "DD-r²SCAN": [3.3, -7.7, 17.6, -2.7, -0.6, -9.4], "r²SCAN": [3.2, -7.1, 16.2, -3.3, 0.0, -7.8]}, "relaxation_volume_Å3": {"HSE06": 5.8, "DD-r²SCAN": 9.9, "r²SCAN": 9.3}, "relaxation_volume_with_the_Fermi_level_at_the_conduction_band_Å3": {"HSE06": 5.2, "DD-r²SCAN": 10.2, "r²SCAN": 9.5}, "slopes_of_the_formation_energy": {"meV_per_%_of_biaxial_strain": {"(0 0 1)": {"HSE06": 186, "DD-r²SCAN": 220, "r²SCAN": 203}}, "meV_per_%_of_strain_under_uniaxial_stress": {"[1 0 0]": {"HSE06": -35, "DD-r²SCAN": -66, "r²SCAN": -54}}}}, {"charge": 0, "net_spin_μB": 0, "structure_in_HSE06": {"point_group_within_0.1_Å": "1", "in_words": "One Si has 4 O at 1.63 to 1.70 Å, and lies 0.76 Å from a site of Zr, which in the perfect crystal has 7 neighbours at a mean 2.15 Å. The host's other largest moves are O by 0.55 Å, O by 0.32 Å and O by 0.32 Å.", "nearest_atoms_Å": ["Si 0.00 0.00 0.00", "O -0.64 -1.04 1.09", "O -0.98 1.33 0.06", "O -0.51 -0.48 -1.51", "O 1.58 -0.51 -0.35"]}, "Bader_charges_and_volumes_in_HSE06": "Si +3.27 e and 3.2 Å³", "elastic_dipole_eV": {"HSE06": [-0.6, -2.7, 8.6, -1.7, 3.3, 2.8], "DD-r²SCAN": [-0.6, -3.7, 9.5, -1.4, 3.2, 2.6], "r²SCAN": [-0.4, -3.4, 9.0, -1.3, 3.1, 2.5]}, "relaxation_volume_Å3": {"HSE06": 2.2, "DD-r²SCAN": 3.6, "r²SCAN": 3.5}, "slopes_of_the_formation_energy": {"meV_per_%_of_biaxial_strain": {"(0 0 1)": {"HSE06": 128, "DD-r²SCAN": 151, "r²SCAN": 141}}, "meV_per_%_of_strain_under_uniaxial_stress": {"[1 0 0]": {"HSE06": 23, "DD-r²SCAN": 10, "r²SCAN": 12}}}}, {"charge": -1, "net_spin_μB": 1, "structure_in_HSE06": {"point_group_within_0.04_Å": "1", "in_words": "One Si has 3 O at 1.66 to 1.69 Å, and lies 0.64 Å from a site of Zr, which in the perfect crystal has 7 neighbours at a mean 2.15 Å. The largest moments, in μB, are 0.56 on Si.", "nearest_atoms_Å": ["Si 0.00 0.00 0.00", "O 0.62 -1.25 -0.89", "O 1.19 1.16 0.08", "O 0.22 -0.54 1.58"]}, "Bader_charges_and_volumes_in_HSE06": "Si +2.52 e and 7.7 Å³", "elastic_dipole_eV": {"HSE06": [7.5, 0.1, 3.0, 0.5, 0.4, 1.2], "DD-r²SCAN": [8.7, -0.2, 5.6, 0.5, 0.1, 1.3], "r²SCAN": [8.0, -0.6, 4.9, 0.5, 0.2, 1.3]}, "relaxation_volume_Å3": {"HSE06": 3.4, "DD-r²SCAN": 6.0, "r²SCAN": 5.6}, "relaxation_volume_with_the_Fermi_level_at_the_conduction_band_Å3": {"HSE06": 4.0, "DD-r²SCAN": 5.7, "r²SCAN": 5.5}, "slopes_of_the_formation_energy": {"meV_per_%_of_biaxial_strain": {"(0 0 1)": {"HSE06": -46, "DD-r²SCAN": -28, "r²SCAN": -23}}, "meV_per_%_of_strain_under_uniaxial_stress": {"[1 0 0]": {"HSE06": -69, "DD-r²SCAN": -87, "r²SCAN": -79}}}}], "levels": [{"transition": "(+1/0)", "above_the_valence_band_eV": {"HSE06": 0.81, "DD-r²SCAN": 1.21, "r²SCAN": 0.11}, "growth_of_its_distance_from_the_valence_band_meV_per_GPa": {"HSE06": -22, "DD-r²SCAN": -40, "r²SCAN": -36}, "growth_of_its_distance_from_the_conduction_band_meV_per_GPa": {"HSE06": 19, "DD-r²SCAN": 41, "r²SCAN": 37}}, {"transition": "(0/-1)", "above_the_valence_band_eV": {"HSE06": 4.78, "DD-r²SCAN": 5.14, "r²SCAN": 3.91}, "growth_of_its_distance_from_the_valence_band_meV_per_GPa": {"HSE06": 8, "DD-r²SCAN": 15, "r²SCAN": 13}, "growth_of_its_distance_from_the_conduction_band_meV_per_GPa": {"HSE06": -11, "DD-r²SCAN": -13, "r²SCAN": -12}}], "agreement_of_the_methods": "Each of the defect's volumes and slopes has 3 methods. Of the 15 that aren't close to zero, they agree on every sign, and their range is a median 42% of the largest size. They agree on the order of the charges' volumes.", "series_in_HSE06": {"hydrostatic_pressure": {"volume_change_%": [-1.5, 0.0, 1.5], "pressure_GPa": [2.91, 0.0, -3.05], "band_gap_eV": [5.294, 5.296, 5.311], "charge_+1": {"change_in_formation_energy_meV": [123, 0, -112], "the_same_at_the_conduction_band_meV": [121, 0, -97], "mean_distance_from_Si_to_its_4_nearest_O_Å": [1.646, 1.648, 1.65]}, "charge_0": {"change_in_formation_energy_meV": [40, 0, -46], "mean_distance_from_Si_to_its_4_nearest_O_Å": [1.666, 1.662, 1.661]}, "charge_-1": {"change_in_formation_energy_meV": [76, 0, -60], "mean_distance_from_Si_to_its_3_nearest_O_Å": [1.673, 1.671, 1.669]}, "(+1/0)_above_the_valence_band_eV": [0.726, 0.809, 0.875], "(0/-1)_above_the_valence_band_eV": [4.814, 4.779, 4.764]}, "biaxial_strain_on_(0 0 1)": {"strain_%": [-2.0, -1.0, 0.0, 1.0, 2.0], "stress_GPa": [-8.19, -4.09, 0.0, 3.97, 7.74], "volume_change_per_unit_strain": 1.05, "band_gap_eV": [5.553, 5.396, 5.296, 5.226, 5.17], "rise_of_the_valence_top_beyond_its_mean_slope_meV": [-42, -12, 0, -10, -36], "charge_+1": {"change_in_formation_energy_meV": [-527, -248, 0, 163, 281], "the_same_at_the_conduction_band_meV": [-270, -148, 0, 92, 155], "mean_distance_from_Si_to_its_4_nearest_O_Å": [1.639, 1.643, 1.648, 1.65, 1.653]}, "charge_0": {"change_in_formation_energy_meV": [-372, -158, 0, 96, 130], "mean_distance_from_Si_to_its_4_nearest_O_Å": [1.662, 1.662, 1.662, 1.661, 1.66]}, "charge_-1": {"change_in_formation_energy_meV": [75, 42, 0, -53, -123], "mean_distance_from_Si_to_its_3_nearest_O_Å": [1.674, 1.673, 1.671, 1.669, 1.668]}, "(+1/0)_above_the_valence_band_eV": [0.964, 0.899, 0.809, 0.742, 0.658], "(0/-1)_above_the_valence_band_eV": [5.225, 4.978, 4.779, 4.629, 4.526]}, "uniaxial_stress_along_[1 0 0]": {"strain_%": [-1.0, 0.0, 1.0], "stress_GPa": [-2.3, 0.0, 2.43], "volume_change_per_unit_strain": 0.47, "band_gap_eV": [5.296, 5.296, 5.285], "charge_+1": {"change_in_formation_energy_meV": [36, 0, -38], "the_same_at_the_conduction_band_meV": [36, 0, -49], "mean_distance_from_Si_to_its_4_nearest_O_Å": [1.648, 1.648, 1.648]}, "charge_0": {"change_in_formation_energy_meV": [-24, 0, 23], "mean_distance_from_Si_to_its_4_nearest_O_Å": [1.663, 1.662, 1.661]}, "charge_-1": {"change_in_formation_energy_meV": [68, 0, -69], "mean_distance_from_Si_to_its_3_nearest_O_Å": [1.673, 1.671, 1.668]}, "(+1/0)_above_the_valence_band_eV": [0.748, 0.809, 0.869], "(0/-1)_above_the_valence_band_eV": [4.87, 4.779, 4.686]}}, "run_times": ["HSE06 relaxation and search for lower states of the perfect supercell, in the DFT code (144 atoms): 37 s on one H200.", "HSE06 relaxation and search for lower states, in the DFT code, 4 runs (144 atoms): 29 to 41 s each on one H200.", "HSE06 relaxations and searches for lower states under strain of the perfect supercell, in the DFT code, 2 runs (144 atoms): 54 to 107 s each on one H100.", "HSE06 relaxations and searches for lower states under strain of the perfect supercell, in the DFT code (144 atoms): 51 s on one H200.", "HSE06 relaxations and searches for lower states under strain, in the DFT code, 3 runs (144 atoms): 164 to 256 s each on one H200.", "DD-r²SCAN relaxation and search for lower states of the perfect supercell, in the DFT code (144 atoms): 49 s on one H200.", "DD-r²SCAN relaxation and search for lower states, in the DFT code, 3 runs (144 atoms): 43 to 65 s each on one H200.", "r²SCAN relaxation and search for lower states of the perfect supercell, in the DFT code (144 atoms): 147 s on 8 vCPUs (AMD EPYC).", "r²SCAN relaxation and search for lower states, in the DFT code, 3 runs (144 atoms): 260 to 374 s each on 8 vCPUs (AMD EPYC)."]}